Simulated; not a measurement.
{"series": "Wet etching by OH⁻, with 3 further water molecules: Ge–OH, with H or GeH₃ on the centre", "what_changes": "the number of GeH₃ groups on the centre", "about": "These values are gathered from the members' own records, and the series may have further members that aren't given here. A pair of members is compared in the methods that have both. The methods disagree on it if two put it in opposite orders, each by more than any stated margin, and it's otherwise too close to tell if one is within that margin. Signs are counted likewise. A percentage is null where the mean size is within the margin. Agreement between methods doesn't show that they're right.", "quantities": [{"quantity": "the free-energy barrier at 25 °C, in kJ/mol, as the largest rise from the separate reactants, their complex or an intermediate", "methods_and_checks": ["Each cluster is a free molecule, whose name gives the bond that breaks after a dash, or as atoms 1 and 2 of its SMILES, and one step's rate isn't a film's etch rate. The functionals' values are def2-TZVPD single points by PySCF 2.15.1, in SMD water unless another continuum is named, on B3LYP-D4's structures, which a learned potential proposed, and with B3LYP-D4's vibrations. Any CCSD(T) is Psi4 1.11's DLPNO, with MP2's correction to the basis limit and ωB97M-V's solvation. The separate reactants are the cluster alone, and the etchant with its waters, each at 1 mol/L but for water, which is pure. Every method's barrier is along the path whose top is the lowest found by ωB97M-V, though it may start from a minimum beside that path, and every method's highest free energy is on that same path, which needn't be the lowest by the other methods. These calculations missed their check against measurements. ωB97M-V's barriers are 13 kJ/mol (17%) off on average for molecules in water, and order 49 of 53 clearly different pairs rightly, but its differences are about as far off as the measured ones are large. Against films' etch rates it's 27 kJ/mol (30%) off for Si, Ge and their compounds, and 44 (54%) too low for metals' oxides. It orders only 24 of 35 clear pairs of films rightly, and wrongly makes nitride faster than silica in dilute HF, and Ge slower than Si in H₂O₂.", "Water's own path also runs in such a bath, so a barrier above water's doesn't mean that this etchant slows the step."], "members": [{"member": "GeH₃–OH", "note": "Associative.", "ωB97M-V": 39.1, "PBE0-D3(BJ)": 38.5, "r²SCAN-D4": 32.6, "LC-ωPBE-D3(BJ)": 43.4, "CCSD(T)": 47.7, "ωB97M-V in C-PCM": 32.2}, {"member": "GeH₂(GeH₃)–OH", "note": "Associative.", "ωB97M-V": 41.0, "PBE0-D3(BJ)": 42.7, "r²SCAN-D4": 34.9, "LC-ωPBE-D3(BJ)": 45.2, "ωB97M-V in C-PCM": 35.6}, {"member": "GeH(GeH₃)₂–OH", "note": "Associative.", "ωB97M-V": 36.5, "PBE0-D3(BJ)": 38.8, "r²SCAN-D4": 32.8, "LC-ωPBE-D3(BJ)": 40.3, "ωB97M-V in C-PCM": 34.0}, {"member": "Ge(GeH₃)₃–OH", "note": "Associative. Its record lists a doubt.", "ωB97M-V": 36.6, "PBE0-D3(BJ)": 40.2, "LC-ωPBE-D3(BJ)": 40.4}]}, {"quantity": "the path's highest free energy above the separate reactants at 25 °C, in kJ/mol", "methods_and_checks": ["Each cluster is a free molecule, whose name gives the bond that breaks after a dash, or as atoms 1 and 2 of its SMILES, and one step's rate isn't a film's etch rate. The functionals' values are def2-TZVPD single points by PySCF 2.15.1, in SMD water unless another continuum is named, on B3LYP-D4's structures, which a learned potential proposed, and with B3LYP-D4's vibrations. Any CCSD(T) is Psi4 1.11's DLPNO, with MP2's correction to the basis limit and ωB97M-V's solvation. The separate reactants are the cluster alone, and the etchant with its waters, each at 1 mol/L but for water, which is pure. Every method's barrier is along the path whose top is the lowest found by ωB97M-V, though it may start from a minimum beside that path, and every method's highest free energy is on that same path, which needn't be the lowest by the other methods. These calculations missed their check against measurements. ωB97M-V's barriers are 13 kJ/mol (17%) off on average for molecules in water, and order 49 of 53 clearly different pairs rightly, but its differences are about as far off as the measured ones are large. Against films' etch rates it's 27 kJ/mol (30%) off for Si, Ge and their compounds, and 44 (54%) too low for metals' oxides. It orders only 24 of 35 clear pairs of films rightly, and wrongly makes nitride faster than silica in dilute HF, and Ge slower than Si in H₂O₂.", "Water's own path also runs in such a bath, so a barrier above water's doesn't mean that this etchant slows the step."], "members": [{"member": "GeH₃–OH", "ωB97M-V": 39.1, "PBE0-D3(BJ)": 38.5, "r²SCAN-D4": 32.6, "LC-ωPBE-D3(BJ)": 43.4, "CCSD(T)": 47.7, "ωB97M-V in C-PCM": 32.2}, {"member": "GeH₂(GeH₃)–OH", "ωB97M-V": 41.0, "PBE0-D3(BJ)": 42.7, "r²SCAN-D4": 34.9, "LC-ωPBE-D3(BJ)": 45.2, "ωB97M-V in C-PCM": 35.6}, {"member": "GeH(GeH₃)₂–OH", "ωB97M-V": 36.5, "PBE0-D3(BJ)": 38.8, "r²SCAN-D4": 32.8, "LC-ωPBE-D3(BJ)": 40.3, "ωB97M-V in C-PCM": 34.0}, {"member": "Ge(GeH₃)₃–OH", "ωB97M-V": 36.6, "PBE0-D3(BJ)": 40.2, "LC-ωPBE-D3(BJ)": 40.4}]}]}